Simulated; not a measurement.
{"film": "amorphous In–Ga–Zn oxide (In:Ga:Zn = 3:1:2)", "defect": "one F in place of an O", "series": "F atoms in place of O in amorphous In–Ga–Zn oxide (In:Ga:Zn = 3:1:2), from site to site", "method": "Plane-wave PAW DFT in our DFT code, at the one k-point (¼, ¼, ¼) and at the film's own fixed lattice. r²SCAN found the structures, with the middle of a smooth cutoff at 330 eV in the searches and then at 540 eV. HSE06, DD-PBE0 and HISS are single points at those structures, at 510 eV. DD-PBE0 has 1/ε∞ = 0.26 of exact exchange, by the film's calculated ε∞, and HISS is a double range-separated hybrid. An even number of electrons was relaxed without spin, and then tested for a lower magnetic state in r²SCAN, but not in the hybrids. \"HSE06, relaxed\" is no single point, but has each structure converged again in HSE06. At each charge DFT relaxed starting structures about the site. Where a first round of those gave a form of the wanted sort, with an even number of electrons, a learned potential proposed more. The lowest form of that sort was taken, which needn't be the lowest in the cell. Where hops were searched, it then settled, step by step, into any lower minimum that it reaches with its charge kept, either over less than 0.2 eV or, if that minimum is no hop away, by a way no higher than its lowest hop. The film wasn't annealed about it. At +1 it's the ion F⁻ at the chosen O's site, or within 2.5 Å of it. At −1, r²SCAN searched for a form that traps two further electrons on metals, of which one lies within 4.2 Å of that site or of the ion. Where there is none, or the level (+1/−1) lies over the conduction edge, it's a shallow donor as far as this search shows, and any such trap is at most metastable. Its starts had the ion at or beside its site, so that form and level are for an ion that has had no time to diffuse away. Parting into a neutral vacancy and a distant ion is often lower, and is estimated apart, where both were calculated. That adds the vacancy's formation energy to that of the added ion that is its cell's lowest in r²SCAN, with no interaction or barrier. Charge 0 wasn't searched, since all three traps of one electron that we tested gave it to the band in a larger cell. A hop moves the defect by over 1.5 Å, or changes which anions are bonded to each other. It keeps its charge all the way, and in r²SCAN has a barrier back of at least 0.15 eV. Ways on which the charge leaves for a band weren't aimed at, and don't count. A move of under 2.5 Å counts only if the ion both loses a metal and gains one. Changing places with an O was hardly searched. A hop may only cross the void that it's in, and leaving that can take several times as much, so the lowest doesn't show how mobile it is. Its hops were aimed at places between the film's atoms. Most leave its own site vacant, though an O may move in. Those by way of a second vacancy, which may be far lower, weren't searched. A hop's barrier is r²SCAN's highest saddle over the start, with no zero-point energy or correction for images. Where it has several, those within 0.1 eV of that one were tested too, and some lower ones, as where its prefactor is large. Its rate adds the waiting time over any of them that lengthens the wait by a quarter or more in some method. An untested one may still be the slowest. A rate is along that one way, and counts no time in any minimum but the start. A hop's end may fall further. A single hop may be undone, so these aren't the activation energies of diffusion. Climbing-image nudged elastic bands (NEBs) ran towards the likeliest neighbouring minima. A saddle was sought at each hump, and any that converged was relaxed down both sides, until saddles, or NEBs with no hump, joined the two ends, or a few rounds had run. The lowest hops found are given, with each sort of end in turn. Rates are from harmonic transition-state theory with quantum modes and no thermal expansion, times Skodje and Truhlar's tunnelling factor for a parabolic barrier. A prefactor is one saddle's rate divided by exp(−barrier/kT), so it includes the zero-point energy, which the barrier leaves out. Every method's rate has r²SCAN's prefactor, in which any other mode within 15 cm⁻¹ of zero counts as 15. The modes are the whole cell's, at the lower cutoff. Structures and charges are r²SCAN's. A way that was still unjoined after a few rounds of NEBs was dropped, unless those put it under every joined hop, in which case more were run. In, Ga and Zn count as bonded to O, F or N within 2.65, 2.35 and 2.5 Å, and to Cl within 0.35 more. Two anions are bonded within 2.1 Å, or 2.3 with Cl. A metal's count of O leaves out an added O₂. Its bond to O is broken or made if it passes that length by 0.15 Å on both sides.", "film's_making": "The film is modelled by 7 cubic, periodic and stoichiometric cells of 168 atoms, with no surface and no hydrogen of their own. A learned potential cooled each from a melt, at 10 K/ps from 1,900 to 700 K, at no pressure. 1 more of this film's cells was dropped for beginning to crystallise. r²SCAN relaxed the cells to zero pressure, though a cube keeps a shear stress of about 1 GPa, and aged them: it put a vacancy (neutral, and +2) or a proton at each O, or a hydride beside each metal atom, relaxed, undid that and relaxed again, and kept any form that was over 0.04 eV lower with no O–O or metal–metal bond. A wider search can still find lower ones. A sputtered or ALD film isn't made so, and its structure may differ.", "known_errors": "At 14 sites of seven such defects in two compositions, r²SCAN's search was repeated with about twice the starts and paths. Two, of F and Cl in an O's place, found lower starts and hadn't ended. Of the others' 14 lowest barriers, eight stayed within 0.05 eV, and six fell, by 3 to 23%, so a lower hop is often missed. Converged again in cells four times as large, in r²SCAN at the lower cutoff, 13 barriers moved by 0.06 eV (root mean square; 4% of their mean), and one of them by about 20%. Another, which moves 26 atoms, didn't converge there. At the same structures, 94 r²SCAN barriers, none of them O₂'s, differed in VASP by 0.05 eV (root mean square; 4% of their mean), and the oxide ion's by 9%. Against the RPA at the same structures, 131 barriers of F, Cl, N₂ and the oxide ion differed by 8% in r²SCAN, 4% in HSE06, 5% in DD-PBE0 and 14% in HISS (root mean squares, over their mean of 1.3 eV). These defects' prefactors weren't tested, and nor was the harmonic approximation.", "lab_check": "We know of no measured barrier or rate that is surely this defect's, so these values are unchecked.", "cell": {"atoms": "In36 Ga12 Zn24 O96", "side_Å": 12.89, "film's_density_g/cm³": 6.19}, "site": "cell 7, site 147 (In3Ga), an O that was chosen at random, apart from its cell's others", "charges": [{"charge": "+1", "start": {"it_is": "a fluoride ion", "its_anions": [{"atom": "F", "its_metals_(and_how_many_O_each_has)": "In at 2.10 Å (4 O), In at 2.20 Å (4 O), In at 2.30 Å (5 O)", "Bader_charge_e": -0.78}]}, "search": "18 relaxations at neighbouring places, 20 NEBs and 25 saddles, some of which may be the same", "hops": [{"hop": "F moves to another place", "its_move_Å": 3.89, "its_metals": {"kept": "none", "lost": "In3", "gained": "InZn2"}, "from_its_site_at_the_start_and_the_end_Å": [0.1, 3.8], "an_O_ends_within_1_Å_of_where_it_was": true, "saddles_on_the_way": 3, "film's_change": {"furthest_move": "F by 3.89 Å", "move_over_0.5_Å": "1 F and 5 O", "bonds_broken": "2 In–O, 2 Ga–O and 3 Zn–O", "bonds_made": "3 In–O and 2 Zn–O"}, "saddle": {"its_unstable_mode_moves_most": "F", "its_anions": [{"atom": "F", "its_metals_(and_how_many_O_each_has)": "In at 2.17 Å (5 O), Zn at 2.28 Å (4 O)", "Bader_charge_e": -0.81}], "atoms_within_3.5_Å_of_the_moving_F_xyz": "F 0.00 0.00 0.00; In 1.55 1.34 0.72; Zn 1.17 -0.35 -1.93; Ga -0.34 -2.33 0.09; O -0.02 -1.88 -1.65; O 2.55 -0.33 -0.41; O -2.56 1.01 0.26; O 0.84 0.68 2.58; O 0.26 2.83 0.07; O -1.28 -1.95 1.67; Zn -1.68 2.68 0.18; In -0.74 -0.55 3.06; In -2.94 -0.19 -1.28; O 1.19 -3.15 0.64; Zn -0.03 2.91 -1.93", "imaginary_wavenumber_cm⁻¹": 101}, "end": {"it_is": "a fluoride ion", "its_anions": [{"atom": "F", "its_metals_(and_how_many_O_each_has)": "Zn at 2.01 Å (3 O), Zn at 2.14 Å (4 O), In at 2.25 Å (5 O)", "Bader_charge_e": -0.8}]}, "end_over_the_start_eV": {"r²SCAN": -0.11, "HSE06": -0.09, "DD-PBE0": -0.1, "HISS": -0.18, "HSE06, relaxed": -0.07}, "barrier_eV": {"r²SCAN": 0.64, "HSE06": 0.71, "DD-PBE0": 0.71, "HISS": 0.75, "HSE06, relaxed": 0.73}, "barrier's_range_across_methods": {"eV": 0.1, "percent_of_their_mean": 15}, "zero-point_change_eV": -0.04, "other_saddles_that_slow_it": [{"over_r²SCAN's_highest_eV": {"r²SCAN": -0.09, "HSE06": -0.03, "DD-PBE0": -0.03, "HISS": 0.05}, "imaginary_wavenumber_cm⁻¹": 69, "zero-point_change_eV": -0.07, "prefactor_THz": {"100 °C": 260.0, "250 °C": 210.0, "400 °C": 200.0}}, {"over_r²SCAN's_highest_eV": {"r²SCAN": -0.12, "HSE06": -0.06, "DD-PBE0": -0.05, "HISS": 0.0}, "imaginary_wavenumber_cm⁻¹": 52, "zero-point_change_eV": -0.06, "prefactor_THz": {"100 °C": 84.0, "250 °C": 72.0, "400 °C": 68.0}}], "rates": {"100 °C": {"prefactor_THz": 68.0, "log10_of_the_rate_per_second": {"r²SCAN": 5.1, "HSE06": 4.2, "DD-PBE0": 4.1, "HISS": 3.3, "HSE06, relaxed": 3.9}, "range_in_decades": 1.8}, "250 °C": {"prefactor_THz": 62.0, "log10_of_the_rate_per_second": {"r²SCAN": 7.6, "HSE06": 6.8, "DD-PBE0": 6.8, "HISS": 6.2, "HSE06, relaxed": 6.7}, "range_in_decades": 1.4}, "400 °C": {"prefactor_THz": 60.0, "log10_of_the_rate_per_second": {"r²SCAN": 8.9, "HSE06": 8.3, "DD-PBE0": 8.3, "HISS": 7.8, "HSE06, relaxed": 8.2}, "range_in_decades": 1.1}}, "notes": ["Its rates count the other saddles given too, while the barrier and the prefactor beside them are those of r²SCAN's highest alone. A height over it is from single points at both saddles, as the search left them, with spin tested only at a narrow gap. Relaxed HSE06 takes HSE06's."]}], "barriers_of_the_other_hops_that_were_found,_in_r²SCAN_at_the_lower_cutoff_eV": [0.82, 1.71, 2.42, 3.21], "notes": ["r²SCAN's search also met a minimum 0.68 eV under the start, with the defect 3.0 Å away and 4 of the atoms moved by over 0.5 Å."]}], "note_on_the_runs": "A run of rough relaxations has up to four, with the time of all and the steps of the longest.", "run_times": ["rough r²SCAN relaxations of a search, in our DFT code, 5 runs (168 atoms): 776 to 1,503 s each on 4 vCPUs (Intel Xeon).", "rough r²SCAN bands, with their saddles and descents, in our DFT code, 20 runs (168 atoms): 215 to 4,459 s each on 4 vCPUs (AMD EPYC, Intel Xeon).", "r²SCAN saddle search and single point, in our DFT code (168 atoms): 783 s on 8 vCPUs (Intel Xeon).", "single points in HSE06, DD-PBE0, HISS, with the search for lower states, in our DFT code, 2 runs (168 atoms): 42 to 52 s each on one H100.", "HSE06 saddle search and single point, in our DFT code (168 atoms): 33 s on one H100.", "r²SCAN relaxation and single point, in our DFT code (168 atoms): 676 s on 8 vCPUs (Intel Xeon).", "HSE06 relaxation and single point, in our DFT code (168 atoms): 32 s on one H100.", "the whole cell's rough r²SCAN force constants, by finite differences, in our DFT code, 4 runs (168 atoms): 204 to 234 s each on one H100.", "single points in r²SCAN, HSE06, DD-PBE0, HISS, with the search for lower states, in our DFT code, 3 runs (168 atoms): 46 to 71 s each on one H100."]}